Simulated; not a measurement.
{"formula": "CaYSi4", "space_group": "I-4m2", "property": "orbital make-up of the electronic states", "method": {"name": "r²SCAN, with Löwdin's projections of the states", "program": "our DFT code", "known_error": "In our tests on 61 crystals, our DFT code and VASP agreed within 0.05 eV on a centre and 1 point on a share nine times in ten, but another choice of orbitals often changes a share by 10 to 60% of itself, and typically moves a centre by 0.1 eV, or by 0.3 for an early metal's d and 0.7 for a metal's p."}, "notes": ["Our DFT code projects the states on free atoms' orbitals, made orthogonal by Löwdin's method, and our own script averages over energy, so counts and shares are approximate.", "A shell's centre is the mean energy of the middle 80% of its filled states, over all its element's atoms, and its marks are the means around their 10% and 90% points. Its count includes its share of the bonds, so a formally empty shell has one too.", "Energies are from the Fermi level, and states are counted down to −17 eV. A shell may have gaps between its marks, so its centre is a mean and needn't be a level. Weight in a distant band can pull a mark far out, and the centre too.", "Densities of states are of both spins, and are converged to about 5%, except beside narrow peaks and in dips. Those at the Fermi level are averaged over about 0.1 eV, so beside a steep edge they take in its tail.", "The rest of the states lies in shells that aren't named, such as most elements' outer s, or in no orbital, as between the atoms. Most metals' empty p shells aren't projected on, so their neighbours' counts and shares take in part of that weight.", "The empty d shell of Ca is projected on for the shares, and not for the counts.", "The d shells of Ca and Y are wide enough to take in part of the neighbours' states, so their weight in the filled states and at the Fermi level can be too high."], "values": {"filled_shells": {"Y 4d": {"electrons_per_atom": 2.2, "centre_eV": -2.88, "lower_mark_eV": -8.6, "upper_mark_eV": -0.7}, "Si 3p": {"electrons_per_atom": 3.1, "centre_eV": -4.26, "lower_mark_eV": -8.7, "upper_mark_eV": -1.4}}, "states_at_the_fermi_level_per_eV_per_atom": 0.32, "mean_states_per_eV_per_atom_in_ranges_from_the_fermi_level": {"−1.5 to 0 eV": 0.28, "−0.3 to 0 eV": 0.26, "0 to 0.3 eV": 0.32, "0 to 1.5 eV": 0.48}, "shares_at_the_fermi_level_percent": {"Si 3p": 38, "Y 4d": 25, "Ca 3d": 14, "the rest": 23}, "states_at_the_fermi_level_per_eV_per_atom_of_its_element": {"Ca 3d": 0.27, "Y 4d": 0.47, "Si 3p": 0.18}}, "structure": {"cell": {"a": 4.257, "c": 13.237}, "sites": [["Ca", "2a", 0, 0, 0], ["Y", "2c", 0, 0.5, 0.25], ["Si", "4e", 0, 0, 0.4126], ["Si", "4f", 0, 0.5, 0.6646]], "relaxed_in": "r²SCAN", "starting_structure": "a guess, made by putting other elements into another crystal's structure, and relaxing or resizing it with learned potentials"}, "ground_state": {"method": "r²SCAN", "program": "our DFT code", "energy_above_hull_meV_per_atom": 43, "magnetic_order": "none"}, "notes_on_the_results": {"notes": ["Within 1.5 eV of the Fermi level the density of states, per eV and atom and averaged over about 0.1 eV, is highest (0.76) at +1.35 eV. Within 1.5 eV of the Fermi level it is lowest (0.22) at −0.25 eV."]}, "run_times": {"this_property": ["Our DFT code, r²SCAN single point with density of states, 2 runs (6 atoms, 9×9×9 k-mesh, 16×16×16 k-mesh for the density of states): 13 to 20 s each on 16 vCPUs.", "Of these, the runs added for the analysis of the shells (methods run: r²SCAN) used 5.3 vCPU-minutes.", "Of these, the runs added for the analysis of the Fermi level (methods run: r²SCAN) used 3.5 vCPU-minutes.", "A calculation may also rest on runs that weren't added for it."]}}